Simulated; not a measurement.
{"series": "Ordered monolayers: R = undec-10-enyl; bare Mo(110); 3.58 molecules per nm²", "what_changes": "the head", "about": "These values are gathered from the members' own records, and the series may have further members that aren't given here. A pair of members is compared in the methods that have both. The methods disagree on it if two put it in opposite orders, each by more than any stated margin, and it's otherwise too close to tell if one is within that margin. Signs are counted likewise. A percentage is null where the mean size is within the margin. Agreement between methods doesn't show that they're right.", "quantities": [{"quantity": "the energy of the equation, per molecule, in eV", "methods_and_checks": ["Plane-wave PAW DFT in VASP 6.6.1, at 0 K with no vibrations. rev-vdW-DF2 relaxed the structures, and r²SCAN+rVV10, optB88-vdW and BEEF-vdW are single points on those. These calculations missed our marks against measured monolayers, as their changes of work function are off by 69 to 87%, mostly too negative, and their energies are unchecked. A second, harder search of 55 random layers found a packing over 0.1 eV lower for 3 of them, by up to 0.3 eV (16%). It moved their changes of work function, which depend strongly on the packing, by about 0.14 eV (12%) on average, and by up to 1.6 eV."], "members": [{"member": "R–COOH → RCOO* + ½ H₂", "note": "A carboxylate has bent over, and binds through its carbon too, with two single C–O bonds. Its dipole is unlike the upright form's.", "rev-vdW-DF2": -3.16, "r²SCAN+rVV10": -3.33, "optB88-vdW": -3.52, "BEEF-vdW": -2.41}, {"member": "R–PO(OH)₂ → RPO₃H* + ½ H₂", "rev-vdW-DF2": -3.48, "r²SCAN+rVV10": -3.7, "optB88-vdW": -3.94, "BEEF-vdW": -2.87}, {"member": "R–SH → RS* + ½ H₂", "rev-vdW-DF2": -3.35, "r²SCAN+rVV10": -3.52, "optB88-vdW": -3.62, "BEEF-vdW": -2.94}], "agreement": {"margin": 0.1, "all methods": {"on_each_member's_sign": {"agree": 3, "disagree": 0}, "on_each_pair's_order": {"agree": 1, "disagree": 0, "too_close_to_tell": 2}}, "r²SCAN+rVV10 against rev-vdW-DF2": {"on_each_member's_sign": {"agree": 3, "disagree": 0}, "on_each_pair's_order": {"agree": 3, "disagree": 0}, "mean_difference": -0.187, "mean_absolute_difference_as_percent_of_the_mean_size": 5.6, "mean_absolute_difference_in_changes_between_members_as_percent_of_their_mean_size": 15.6}, "optB88-vdW against rev-vdW-DF2": {"on_each_member's_sign": {"agree": 3, "disagree": 0}, "on_each_pair's_order": {"agree": 2, "disagree": 0, "too_close_to_tell": 1}, "mean_difference": -0.363, "mean_absolute_difference_as_percent_of_the_mean_size": 10.9, "mean_absolute_difference_in_changes_between_members_as_percent_of_their_mean_size": 59.4}, "BEEF-vdW against rev-vdW-DF2": {"on_each_member's_sign": {"agree": 3, "disagree": 0}, "on_each_pair's_order": {"agree": 2, "disagree": 0, "too_close_to_tell": 1}, "mean_difference": 0.59, "mean_absolute_difference_as_percent_of_the_mean_size": 17.7, "mean_absolute_difference_in_changes_between_members_as_percent_of_their_mean_size": 106.2}}}, {"quantity": "the change of work function, in eV", "methods_and_checks": ["Plane-wave PAW DFT in VASP 6.6.1, at 0 K with no vibrations. rev-vdW-DF2 relaxed the structures, and r²SCAN+rVV10, optB88-vdW and BEEF-vdW are single points on those. These calculations missed our marks against measured monolayers, as their changes of work function are off by 69 to 87%, mostly too negative, and their energies are unchecked. A second, harder search of 55 random layers found a packing over 0.1 eV lower for 3 of them, by up to 0.3 eV (16%). It moved their changes of work function, which depend strongly on the packing, by about 0.14 eV (12%) on average, and by up to 1.6 eV."], "members": [{"member": "R–COOH → RCOO* + ½ H₂", "note": "A carboxylate has bent over, and binds through its carbon too, with two single C–O bonds. Its dipole is unlike the upright form's.", "rev-vdW-DF2": -0.6, "r²SCAN+rVV10": -0.65, "optB88-vdW": -0.55, "BEEF-vdW": -0.43}, {"member": "R–PO(OH)₂ → RPO₃H* + ½ H₂", "rev-vdW-DF2": -1.6, "r²SCAN+rVV10": -1.68, "optB88-vdW": -1.58, "BEEF-vdW": -1.47}, {"member": "R–SH → RS* + ½ H₂", "rev-vdW-DF2": -1.32, "r²SCAN+rVV10": -1.38, "optB88-vdW": -1.3, "BEEF-vdW": -1.19}], "agreement": {"margin": 0.3, "all methods": {"on_each_member's_sign": {"agree": 3, "disagree": 0}, "on_each_pair's_order": {"agree": 2, "disagree": 0, "too_close_to_tell": 1}}, "r²SCAN+rVV10 against rev-vdW-DF2": {"on_each_member's_sign": {"agree": 3, "disagree": 0}, "on_each_pair's_order": {"agree": 2, "disagree": 0, "too_close_to_tell": 1}, "mean_difference": -0.0633, "mean_absolute_difference_as_percent_of_the_mean_size": 5.4, "mean_absolute_difference_in_changes_between_members_as_percent_of_their_mean_size": 3.0}, "optB88-vdW against rev-vdW-DF2": {"on_each_member's_sign": {"agree": 3, "disagree": 0}, "on_each_pair's_order": {"agree": 2, "disagree": 0, "too_close_to_tell": 1}, "mean_difference": 0.03, "mean_absolute_difference_as_percent_of_the_mean_size": 2.6, "mean_absolute_difference_in_changes_between_members_as_percent_of_their_mean_size": 3.0}, "BEEF-vdW against rev-vdW-DF2": {"on_each_member's_sign": {"agree": 3, "disagree": 0}, "on_each_pair's_order": {"agree": 2, "disagree": 0, "too_close_to_tell": 1}, "mean_difference": 0.143, "mean_absolute_difference_as_percent_of_the_mean_size": 12.2, "mean_absolute_difference_in_changes_between_members_as_percent_of_their_mean_size": 4.0}}}]}